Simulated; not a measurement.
{"property": "segregation of a dopant, solute or vacancy to a planar fault", "host": "Al3Sc", "host_structure": "L1₂", "fault": "coherent twin boundary on (1 1 1)", "guest": "Mo on a site of Sc", "series": ["Guests on sites of Sc at the coherent twin boundary on (1 1 1) in L1₂ Al3Sc"], "definition": "A segregation energy is that of the cell with the guest at a site, less that with it at the reference, 7.1 Å from the fault's middle. A negative one means that the fault binds the guest. The crystal is mirrored across the boundary.", "method": "r²SCAN in VASP 6.6.1, with plane waves and PAW, in a fixed periodic cell of 168 sites, in which the faults lie 16 Å apart and the guest 10.0 Å from its images. The learned potential PET-MAD, which knows no charge, relaxed 12 starts, with the guest or its neighbours pushed off each site. r²SCAN relaxed every atom, from each ideal site, with no shake to break a start's symmetry. It took the PAW files Sc_sv, Al and Mo_sv, and our own optimiser moved the atoms. Any Bader charges are critic2's, on VASP's grid, and any moments are within the PAW spheres. The plane waves had a cutoff of 350 eV, with Gaussian smearing of 0.2 eV, and energies are taken to zero width. It was relaxed on 3×3×1 k-points, and its energy is on 7×7×2. Each final structure was run with and without spin, on the coarser mesh, and the lower state kept. PBEsol and RPBE repeated the main sites as single points on r²SCAN's structures, at 350 and 350 eV. The structures were scaled by 0.997 for PBEsol and 1.012 for RPBE, which brings the pure host to that functional's own volume. There is no spin–orbit coupling, and no vibration or temperature. Neighbours are listed out to 3.52 Å, or to 1.22 times the nearest one's distance if that is more. The clean fault's and the perfect crystal's values are from smaller cells, with their own meshes and cutoffs.", "known_errors": "These segregation energies haven't been checked against measurements. Wider or longer cells, or denser k-meshes, moved the energies of ten substitutional solutes in nonmagnetic elemental metals by 0.005 eV (5%) on average, and at most by 0.02. Larger cells weren't tried in compounds. A search with three times the starts and no symmetry changed one of 13 cases drawn at random, none of them an interstitial, by over 0.01 eV. That was Ni in TiN, by 0.06, which can leave its site in several directions. A metal's expansion is an estimate, corrected by the finer mesh's stress and a guessed stiffness, and can differ by 0.05 Å from its relaxed structure's. Any checks and tests that are quoted were made in another program, our DFT code, on like cells. On six nonmagnetic solutes in metals, the two programs' segregation energies differed on average by 0.005 eV (6%) in r²SCAN, and 0.006 (9%) in PBEsol and RPBE.", "doubts": ["Some of these results are doubtful; see the notes after them."], "segregation_energy_on_the_site_nearest_the_fault's_middle_eV": {"r2SCAN": 0.023, "PBEsol": 0.018, "RPBE": 0.004}, "agreement": "A method is within 0.01 of zero, so the sign is unsure. They span 0.019, or 127% of their mean size.", "lowest_site_near_the_fault": {"height_ang": -2.33, "segregation_energy_eV": {"r2SCAN": -0.107, "PBEsol": -0.107, "RPBE": -0.101}}, "sites": [{"height_ang": 0.0, "segregation_energy_eV": {"r2SCAN": 0.023, "PBEsol": 0.018, "RPBE": 0.004}, "r2SCAN": {"without_the_guest": {"neighbours_ang": "6 Al at 2.877, 6 Al at 2.891"}, "neighbours_ang": "6 Al at 2.813, 6 Al at 2.843", "move_off_the_site_ang": 0.0, "bader_charge_e": -1.4, "segregation_on_the_coarser_mesh_eV": 0.02}}, {"height_ang": -2.33, "segregation_energy_eV": {"r2SCAN": -0.107, "PBEsol": -0.107, "RPBE": -0.101}, "r2SCAN": {"without_the_guest": {"neighbours_ang": "6 Al at 2.889, 3 Al at 2.898, 3 Al at 2.913"}, "neighbours_ang": "3 Al at 2.766, 6 Al at 2.838, 3 Al at 2.911", "move_off_the_site_ang": 0.13, "bader_charge_e": -1.6, "segregation_on_the_coarser_mesh_eV": -0.055}}, {"height_ang": -4.69, "segregation_energy_eV": {"r2SCAN": 0.073}, "r2SCAN": {"without_the_guest": {"neighbours_ang": "3 Al at 2.878, 6 Al at 2.889, 3 Al at 2.896"}, "neighbours_ang": "3 Al at 2.802, 6 Al at 2.848, 3 Al at 2.857", "move_off_the_site_ang": 0.03, "bader_charge_e": -1.4, "segregation_on_the_coarser_mesh_eV": 0.091}}, {"height_ang": -7.06, "role": "the reference", "stands_at_eV": 0.0, "r2SCAN": {"without_the_guest": {"neighbours_ang": "9 Al at 2.888, 3 Al at 2.892"}, "neighbours_ang": "6 Al at 2.835, 6 Al at 2.847", "move_off_the_site_ang": 0.0, "bader_charge_e": -1.4}}], "clean_fault_r2SCAN": {"energy_mJ_per_m2": 70.6, "expansion_along_the_normal_ang": -0.05, "volume_for_each_site_ang3": 17.01}, "perfect_crystal_r2SCAN": {"space_group": "Pm-3m (221)", "unstrained_cell_to_which_the_indices_refer": {"a_ang": 4.086, "b_ang": 4.086, "c_ang": 4.086, "alpha": 90.0, "beta": 90.0, "gamma": 90.0}, "bulk_modulus_at_fixed_shape_and_sites_GPa": 94}, "structures_r2SCAN": {"about": "The atoms are those nearest the guest, in Å from it, with z along the fault's normal.", "cell_ang": [[8.668, -5.004, 0.0], [0.0, 10.009, 0.0], [0.0, 0.0, 32.944]], "at_a_height_of_0.0_ang": ["Mo 0.000 0.000 0.000", "Al -1.420 -0.820 -2.286", "Al 0.000 1.640 -2.286", "Al 1.420 -0.820 -2.286", "Al 1.420 -0.820 2.286", "Al 0.000 1.640 2.286", "Al -1.420 -0.820 2.286", "Al 1.363 2.494 0.000", "Al 2.842 -0.067 0.000", "Al -1.479 -2.428 0.000", "Al 1.479 -2.428 0.000", "Al -2.842 -0.067 0.000", "Al -1.363 2.494 0.000", "Sc 2.913 1.682 -2.322", "Sc 2.913 1.682 2.322", "Sc 0.000 -3.364 -2.322", "Sc 0.000 -3.364 2.322", "Sc -2.913 1.682 -2.322", "Sc -2.913 1.682 2.322", "Al -4.232 -2.443 0.000", "Al 0.000 4.887 0.000", "Al 4.232 -2.443 0.000", "Al 1.439 0.831 -4.666", "Al 0.000 -1.662 -4.666", "Al -1.439 0.831 -4.666", "Al -1.439 0.831 4.666", "Al 0.000 -1.662 4.666", "Al 1.439 0.831 4.666", "Al 4.316 -0.831 -2.322", "Al -2.878 -3.322 -2.322"], "at_the_reference": ["Mo 0.000 0.000 0.000", "Al -1.424 -0.822 -2.307", "Al 0.000 1.645 -2.307", "Al 1.424 -0.822 -2.307", "Al 1.422 0.821 2.312", "Al 0.000 -1.642 2.312", "Al -1.422 0.821 2.312", "Al 2.847 -0.001 0.004", "Al 1.422 2.466 0.004", "Al 1.424 -2.465 0.004", "Al -1.424 -2.465 0.004", "Al -1.422 2.466 0.004", "Al -2.847 -0.001 0.004", "Sc 2.901 1.675 -2.344", "Sc 0.000 -3.350 -2.344", "Sc -2.901 1.675 -2.344", "Sc -2.903 -1.676 2.362", "Sc 2.903 -1.676 2.362", "Sc 0.000 3.352 2.362", "Al -1.437 -0.830 4.686", "Al 0.000 1.659 4.686", "Al 1.437 -0.830 4.686", "Al 1.439 0.831 -4.687", "Al 0.000 -1.662 -4.687", "Al -1.439 0.831 -4.687", "Al 4.319 -0.838 -2.336", "Al -2.885 -3.322 -2.336", "Al -1.434 4.160 -2.336", "Al 1.434 4.160 -2.336", "Al 2.885 -3.322 -2.336"]}, "notes_on_the_results": {"doubts": ["The two farthest sites differ by 0.073 eV, or 68% of the largest energy near the fault, so the reference is that uncertain."]}, "run_times": ["r²SCAN relaxation of the perfect crystal, in VASP (4 atoms): 449 s on 16 vCPUs (AMD EPYC).", "a search of a boundary's structures on the learned potential PET-MAD (56 atoms): 53 s on 16 vCPUs (AMD EPYC).", "r²SCAN relaxation of a fault, with single points of it and of the perfect crystal, in VASP (56 atoms): 11,438 s on 32 vCPUs (AMD EPYC).", "a search of a guest's sites and forms on the learned potential PET-MAD (168 atoms): 55 s on 16 vCPUs (AMD EPYC).", "r²SCAN runs of the wide cell without a guest, in VASP, 2 runs (168 atoms): 2,326 to 6,261 s each on 32 vCPUs (AMD EPYC).", "r²SCAN relaxation and single point of a guest at one site, in VASP, 4 runs (168 atoms): 6,735 to 8,595 s each on 32 vCPUs (AMD EPYC).", "PBEsol search for the perfect crystal's volume, in VASP (4 atoms): 79 s on 16 vCPUs (AMD EPYC).", "PBEsol single points on r²SCAN's structures, in VASP, 3 runs (168 atoms): 2,128 to 2,875 s each on 32 vCPUs (AMD EPYC, Intel Xeon).", "RPBE search for the perfect crystal's volume, in VASP (4 atoms): 104 s on 16 vCPUs (AMD EPYC).", "RPBE single points on r²SCAN's structures, in VASP, 3 runs (168 atoms): 2,120 to 3,734 s each on 32 vCPUs (AMD EPYC)."]}